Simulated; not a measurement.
{"series": "The ideal strength of C40 crystals in shear on (1 1 -2 0) along [0 0 0 1]", "what_changes": "the crystal", "about": "These values are gathered from the members' own records, and the series may have further members that aren't given here. A pair of members is compared in the methods that have both. The methods disagree on it if two put it in opposite orders, each by more than any stated margin, and it's otherwise too close to tell if one is within that margin. Signs are counted likewise. A percentage is null where the mean size is within the margin. Agreement between methods doesn't show that they're right.", "quantities": [{"quantity": "the peak stress, in GPa", "methods_and_checks": ["The ideal strength is the first peak of the true stress against the engineering strain, along a path that keeps the cell's periodicity and the symmetry that the load leaves. It is an upper bound for a crystal with no defects, and real ones usually fail far below it. Each functional followed its own path in VASP 6.6.1 (a patched build). On the cases calculated so far, the main method missed its check against published measurements, most of them taken from abstracts or at second hand: a crystal's lowest limit in shear differed from the stress at an indenter's first pop-in by 38% (1.9 GPa) at the median of 22 crystals, and was the higher in 12, and the order was right in 83% of the pairs whose measurements differ by over 30%."], "members": [{"member": "C40 NbSi2", "note": "In r²SCAN the path becomes unstable at about 20.8% strain and 23.8 GPa, which is 99% of its highest stress, by a long elastic wave that runs along about (-1, 0, 0.1) in x, y and z and moves the atoms along (-0.2, 0, -1). Beyond that the crystal would leave this path. It may fail there, or turn into a less symmetric form that carries more, which wasn't followed.", "r2SCAN": 24.0, "PBEsol": 22.4, "RPBE": 21.0}, {"member": "C40 TaSi2", "r2SCAN": 23.4, "PBEsol": 21.5, "RPBE": 20.0}], "agreement": {"margin": 0.2, "all methods": {"on_each_member's_sign": {"agree": 2, "disagree": 0}, "on_each_pair's_order": {"agree": 1, "disagree": 0}}, "PBEsol against r2SCAN": {"on_each_member's_sign": {"agree": 2, "disagree": 0}, "on_each_pair's_order": {"agree": 1, "disagree": 0}, "mean_difference": -1.75, "mean_absolute_difference_as_percent_of_the_mean_size": 7.4, "mean_absolute_difference_in_changes_between_members_as_percent_of_their_mean_size": 50.0}, "RPBE against r2SCAN": {"on_each_member's_sign": {"agree": 2, "disagree": 0}, "on_each_pair's_order": {"agree": 1, "disagree": 0}, "mean_difference": -3.2, "mean_absolute_difference_as_percent_of_the_mean_size": 13.5, "mean_absolute_difference_in_changes_between_members_as_percent_of_their_mean_size": 66.7}}}, {"quantity": "the strain at the peak, in per cent", "methods_and_checks": ["The ideal strength is the first peak of the true stress against the engineering strain, along a path that keeps the cell's periodicity and the symmetry that the load leaves. It is an upper bound for a crystal with no defects, and real ones usually fail far below it. Each functional followed its own path in VASP 6.6.1 (a patched build). On the cases calculated so far, the main method missed its check against published measurements, most of them taken from abstracts or at second hand: a crystal's lowest limit in shear differed from the stress at an indenter's first pop-in by 38% (1.9 GPa) at the median of 22 crystals, and was the higher in 12, and the order was right in 83% of the pairs whose measurements differ by over 30%."], "members": [{"member": "C40 NbSi2", "note": "In r²SCAN the path becomes unstable at about 20.8% strain and 23.8 GPa, which is 99% of its highest stress, by a long elastic wave that runs along about (-1, 0, 0.1) in x, y and z and moves the atoms along (-0.2, 0, -1). Beyond that the crystal would leave this path. It may fail there, or turn into a less symmetric form that carries more, which wasn't followed.", "r2SCAN": 21.0, "PBEsol": 21.0, "RPBE": 21.0}, {"member": "C40 TaSi2", "r2SCAN": 20.6, "PBEsol": 20.1, "RPBE": 19.2}], "agreement": {"margin": 2.0, "all methods": {"on_each_member's_sign": {"agree": 2, "disagree": 0}, "on_each_pair's_order": {"agree": 0, "disagree": 0, "too_close_to_tell": 1}}, "PBEsol against r2SCAN": {"on_each_member's_sign": {"agree": 2, "disagree": 0}, "on_each_pair's_order": {"agree": 0, "disagree": 0, "too_close_to_tell": 1}, "mean_difference": -0.25, "mean_absolute_difference_as_percent_of_the_mean_size": 1.2, "mean_absolute_difference_in_changes_between_members_as_percent_of_their_mean_size": null}, "RPBE against r2SCAN": {"on_each_member's_sign": {"agree": 2, "disagree": 0}, "on_each_pair's_order": {"agree": 0, "disagree": 0, "too_close_to_tell": 1}, "mean_difference": -0.7, "mean_absolute_difference_as_percent_of_the_mean_size": 3.4, "mean_absolute_difference_in_changes_between_members_as_percent_of_their_mean_size": null}}}]}